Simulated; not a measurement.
{"formula": "Sm3Cu2CmO8", "space_group": "P4mm", "property": "magnetic ground state among collinear orders", "method": {"name": "r²SCAN", "program": "our DFT code", "known_error": "On compounds of Ce, Yb and the actinides in our tests, it told rightly whether a magnet has a net moment or is an antiferromagnet in 29 of 41, and gave moments to 30 of 43 that have no magnetic order."}, "notes": ["The moments are spins alone, and a site's is that within a sphere whose radius is about 0.4 of its atom's shortest bond.", "A label such as Cu1 counts that element's sites, in the structure's order.", "Nearly all the compounds of Cm from which the hull is built are copies of like elements' compounds, so a missing competing phase is likelier than usual.", "Sm is calculated as trivalent, with its 4f electrons held in the core, so their moment and levels are left out. Its PAW file is pslibrary's, regenerated with an added f projector that was set by agreement with VASP.", "The fillings of the 5f orbitals in these states weren't compared, so some of the difference between them may not be a coupling of the spins.", "Without a U, r²SCAN can turn an insulating oxide or halide with moments into a metal.", "r²SCAN can give a metal moments that are too large, or that the real one lacks, and can choose the wrong order."], "caution": "Some of these results are doubtful; see the notes after them.", "structure": {"cell": {"a": 3.91, "c": 12.031}, "sites": [["Sm", "1a", 0, 0, 0], ["Sm", "1a", 0, 0, 0.2974], ["Sm", "1b", 0.5, 0.5, 0.4975], ["Cu", "1a", 0, 0, 0.6463], ["Cu", "1b", 0.5, 0.5, 0.1476], ["Cm", "1b", 0.5, 0.5, 0.7968], ["O", "2c", 0.5, 0, 0.1469], ["O", "2c", 0.5, 0, 0.3968], ["O", "2c", 0.5, 0, 0.6455], ["O", "2c", 0.5, 0, 0.8984]], "relaxed_in": "r²SCAN", "starting_structure": "a guess, made by putting other elements into another crystal's structure, with its cell estimated from like compounds, by learned potentials and a fit to DFT's volumes"}, "values": {"magnetic_order_without_4f_moments": "antiferromagnetic", "kind_of_order_is_decided_in_this_method": true, "net_moment_without_4f_moments_μB_per_formula_unit": 0.0, "site_moments_without_4f_moments_μB": {"Cu1": [0.46, -0.46], "Cu2": [0.45, -0.45], "Cm": [6.3, -6.3]}, "list_of_orders": [{"order": "the ground state's order (spins opposed in half of the Cm–Cu1 pairs at 3.29 Å, all of the Cu1–Cu1 pairs at 3.91 Å, all of the Cu2–Cu2 pairs at 3.91 Å, all of the Cm–Cm pairs at 3.91 Å and all of the Cm–Cu2 pairs at 4.22 Å)", "energy_meV_per_magnetic_atom": -68}, {"order": "spins opposed in half of the Cm–Cu1 pairs at 3.29 Å, all of the Cu1–Cu1 pairs at 3.91 Å, all of the Cu2–Cu2 pairs at 3.91 Å, all of the Cm–Cm pairs at 3.91 Å and none of the Cm–Cu2 pairs at 4.22 Å", "energy_meV_per_magnetic_atom": -66}, {"order": "parallel spins (0.1 μB on Cu)", "energy_meV_per_magnetic_atom": 0}]}, "ground_state": {"method": "r²SCAN", "program": "our DFT code", "energy_above_hull_meV_per_atom": 0}, "notes_on_the_results": {"notes": ["By their coarse meshes of k-points, the list's energies can be several meV off.", "Spins are opposed in all of the Cm–Cm pairs at 3.91 Å and in none at 5.53 Å. The spins form alternating (110) layers, 2.8 Å apart. The pairs that O bridges at over 140° are Cu–O–Cu at 3.91 Å (179 to 180°), all opposed.", "This is the lowest state found from 12 collinear starts. The list's distances and energies, per Cm, are from rougher runs with fewer k-points, on the structure relaxed from parallel spins. With the two compared states relaxed and with the full k-points, this state lies 70 meV per Cm below parallel spins. The list leaves out further states, from 0.0 up.", "The ground state's Fermi level lies about 2.0 eV below a gap of about 0.5 eV, with 4 holes between them for every 28 atoms.", "Its bands and formation energy have no values with spin–orbit coupling, since VASP, which has to add it for this crystal, doesn't find our DFT code's moments in r²SCAN."]}}